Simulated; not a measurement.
{"property": "local vibrational modes of a defect", "host": "rock-salt MgO", "formula": "MgO", "defect": "Ga on a site of Mg paired with N on a site of O", "symbol": "Ga_Mg–N_O", "charge": "0", "space_group_of_the_host": "Fm-3m", "series": ["Local modes of N on a site of O paired with another defect, in rock-salt MgO", "Local modes of Ga_Mg–N_O in rock-salt MgO, by charge", "Local modes of Ga_Mg–N_O(0) across hosts"], "method": "Every value is calculated by DFT, and not measured, in the plane-wave PAW program VASP 6.6.1, and is in the meta-GGA r²SCAN unless it's under another method's name. The cell has 78 sites, on the lattice of r²SCAN in our DFT code, with one mean-value k-point, a cutoff of 500 eV and the PAW files Ga_d_GW, Mg, N_GW_new and O_GW_new. Each run began with a rough one in PBEsol. The form and spin that it starts from were the lowest at this charge in HSE06, in a search of many sites, shapes and spins in our DFT code, on an earlier build, in which this charge is stable for some Fermi levels. That leaves out states whose carrier spreads into the host's bands. Such a search misses a lower form in about 4% of cases. r²SCAN relaxed that start, and moved the light atom (N#1) by ±0.02 Å along three axes. The other force constants began as the perfect supercell's in r²SCAN, with guessed springs for new bonds. Those that a local mode needs were then calculated, by further moves along it, until at least 95% of it lay along calculated moves. That analysis is by our own code. To compare methods, the screened hybrid HSE06 and the GGAs PBEsol and RPBE were each set to relax the defect in that cell, and to move it there along the highest of those modes, up to three (only the highest of a degenerate set), allowing for a small change in their shape. All keep that one lattice. Each method's own would change its values. There is no dispersion term, spin–orbit coupling, temperature or zero-point expansion of the lattice.", "lab_check": "For modes of heavier atoms, r²SCAN passed a check against 45 measured lines in semiconductors, with none in an oxide. It found no mode for one. Its harmonic values of the rest were 2.0% off on average and 9% at worst, and its changes between defects in one host were 8% off, with the right sign in 269 of the 270 that were over 3%. HSE06 was about 2% off, and PBEsol and RPBE 3 to 4% too low. Over both H and heavier atoms, 45 isotope shifts were 4.6% off. Most of the measured lines were read in abstracts, reviews and tables, and no mode in a gap of the host's bands was among them.", "known_error": "In 95 defects in oxides, nitrides and other crystals with wide gaps, a cell of about twice this size changed local modes by 0.5% on average and 2.6% at most, but for one that relaxed otherwise. A 2×2×2 k-mesh changed those of about 120 defects by 0.2% on average and 3% at most. Harder PAW files at 950 eV changed 115 defects' modes by 0.5% on average and 7% at most. Moving every atom changed three defects' by at most 0.2%. A mode near a band's edge can count as local in one cell and not in another, and one can be missed if it's weakly localised, above all in a gap, or if it lies mostly on a displaced neighbour. Under 1,000 cm⁻¹ HSE06's values, which come from its forces, are now and then rough. ", "definitions": "A local mode here lies outside the perfect crystal's phonon bands (over 1% above their top, or in a gap and 2.5% clear of them), and has at least 30% of its kinetic energy on the light atoms and their neighbours. The defect's other atoms may have modes of their own, which are given apart, and only where they were calculated and lie over 2% above the bands. The point group is that of the atoms within about 3 Å of the defect, to 0.05 Å. Modes that it makes degenerate are given as one, at their mean, since the cell's shape and its k-points can split them, and can lower the point group too. Wavenumbers are harmonic unless they're called anharmonic, and are for each element's commonest isotope. Whether a mode shows in infrared absorption or Raman scattering isn't calculated. A light atom's force constants and own wavenumbers are with every other atom held, along its three principal axes, and aren't lines of a spectrum. Its quartiles are those of the wavenumbers among which its kinetic energy along that axis is shared once all atoms move. Inside the host's bands these are rough, since they rest mostly on the perfect crystal's force constants, and are no sharp lines. A small v is a vacancy.", "structure_in_r²SCAN": {"shape": "One N lies on a 6-fold site of O, with 1 Ga at 1.92 Å and 5 Mg at 2.09 to 2.13 Å. One Ga lies on a 6-fold site of Mg, with 1 N at 1.92 Å and 5 O at 2.10 to 2.11 Å. Those two atoms are 1.92 Å apart.", "point_group": "C4v", "atoms_Å": {"N#1": "0.000 0.000 0.000", "Ga#2": "-0.001 1.918 0.000", "Mg#3": "-2.088 -0.086 0.000", "Mg#4": "2.089 -0.084 0.000", "Mg#5": "0.000 -0.086 -2.089", "Mg#6": "0.000 -0.086 2.089", "Mg#7": "0.000 -2.128 0.000"}, "largest_force_left_eV/Å": 0.004}, "electrons_in_r²SCAN": {"net_spin_μB": 0, "least_gap_within_one_spin_at_the_k_point_eV": 5.07, "energies_of_other_net_spins_above_it_unrelaxed_eV": {"2 μB": 5.32}}, "top_of_the_host's_phonon_bands_in_r²SCAN": "703 cm⁻¹, from the force constants of a perfect cell of 160 sites. Those lack the long-range field of the longest longitudinal optical waves, which may lie higher, or in a gap. Without that field a gap among the optical bands can also close, and a mode in it then isn't listed.", "local_modes": [{"r²SCAN_wavenumber_cm⁻¹": 719, "degeneracy": 1, "lies": "2% above the host's phonon bands, but so near them that the longest longitudinal optical waves, which the cell lacks, may reach it", "motion": "It mainly stretches Ga#2–N#1.", "shares_of_its_kinetic_energy": {"N#1": 0.7, "Ga#2": 0.03}, "moves_for_a_longest_of_1": {"N#1": "0.00 -1.00 0.00", "Ga#2": "0.00 0.10 0.00", "Mg#3": "-0.01 0.08 0.00", "Mg#4": "0.00 0.08 0.00", "Mg#5": "0.00 0.07 -0.01", "Mg#6": "0.00 0.07 0.01", "Mg#7": "0.00 0.07 0.00"}, "changes_of_bonds_with_those_moves": {"N#1–Ga#2": 1.1, "N#1–Mg#7": -1.07}, "direction_of_N#1's_move": "0° from a ⟨100⟩ direction", "isotopes_in_r²SCAN": [{"change": "¹⁵N in place of ¹⁴N at N#1", "no_value": "It then mixes with other modes, or no longer counts as local."}], "by_method_cm⁻¹": {"r²SCAN": 719, "HSE06": 723, "PBEsol": 700, "RPBE": 710}, "methods'_range_as_%_of_their_mean": 3.2}], "light_atoms_in_r²SCAN": [{"atom": "N#1", "neighbours_Å": {"Ga#2": 1.918, "Mg#3": 2.09, "Mg#6": 2.091, "Mg#5": 2.091, "Mg#4": 2.091, "Mg#7": 2.128}, "principal_axes": [{"axis": "0.00 -1.00 0.00", "force_constant_eV/Å²": 22.5, "own_wavenumber_cm⁻¹": 660, "quartiles_cm⁻¹": [620, 720, 720]}, {"axis": "1.00 0.00 -0.03", "force_constant_eV/Å²": 17.5, "own_wavenumber_cm⁻¹": 583, "quartiles_cm⁻¹": [510, 600, 670]}, {"axis": "0.03 0.00 1.00", "force_constant_eV/Å²": 17.4, "own_wavenumber_cm⁻¹": 582, "quartiles_cm⁻¹": [500, 620, 680]}]}], "bonds_by_method_Å": {"N#1–Ga#2": {"r²SCAN": 1.918, "HSE06": 1.914, "PBEsol": 1.914, "RPBE": 1.921}}, "host_crystal": {"primitive_cell_Å": ["2.1019 -2.1019 0.0000", "-2.1019 0.0000 -2.1019", "2.1019 2.1019 0.0000"], "supercell_matrices": {"78 sites": [[-1, 3, 1], [1, 3, 4], [4, 3, 2]]}}, "run_times": ["r²SCAN relaxation, force constants and local modes, in VASP, in the small cell (78 atoms): 1,056 s on 16 vCPUs (AMD EPYC).", "HSE06 relaxation and displacements, in VASP, in the small cell (78 atoms): 662 s on 32 vCPUs (Intel Xeon).", "PBEsol relaxation and displacements, in VASP, in the small cell (78 atoms): 101 s on 16 vCPUs (AMD EPYC).", "RPBE relaxation and displacements, in VASP, in the small cell (78 atoms): 213 s on 16 vCPUs (AMD EPYC).", "r²SCAN single point at another spin, in VASP, in the small cell (78 atoms): 76 s on 16 vCPUs (AMD EPYC)."]}